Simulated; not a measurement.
{"formula": "PS2", "space_group": "P2_1", "property": "effective masses", "method": {"name": "r²SCAN+rVV10 without spin–orbit coupling or phonons, as the bare bands' conductivity masses, averaged over each edge's carriers at 300 K", "program": "The DFT code and BoltzTraP2 26.3.1", "known_error": "In our tests against HSE06 with spin–orbit coupling, r²SCAN's mean masses were 8% off for the electrons of 12 semiconductors and 13% off for the holes of nine, which were mostly too light."}, "notes": ["A carrier's mass is the harmonic mean over directions.", "The distance to the next band is the least at one k-point, among the states within 0.1 eV of the edge.", "The remaining notes are on the crystal's structure and ground state.", "The gap in r²SCAN+rVV10 is typically 20 to 30% too narrow, by our tests."], "caution": "The crystal's structure or ground state is in some doubt; see the notes after the results.", "structure": {"cell": {"a": 7.244, "b": 9.96, "c": 7.692, "beta": 105.82}, "sites": [["P", "2a", 0.0923, 0, 0.3913], ["P", "2a", 0.0988, 0.5075, 0.1472], ["P", "2a", 0.2035, 0.2933, 0.9139], ["P", "2a", 0.3877, 0.309, 0.4614], ["S", "2a", -0.0089, 0.7993, 0.352], ["S", "2a", 0.0223, 0.3011, 0.0986], ["S", "2a", 0.2625, 0.9768, 0.6641], ["S", "2a", 0.2815, 0.4998, 0.9665], ["S", "2a", 0.2848, 0.509, 0.4173], ["S", "2a", 0.2951, 0.0108, 0.2334], ["S", "2a", 0.4069, 0.7947, 0.6918], ["S", "2a", 0.4451, 0.831, 0.2643]], "relaxed_in": "r²SCAN+rVV10", "starting_structure": "a guess, made by putting other elements into another crystal's structure, and relaxing or resizing it with learned potentials"}, "values": {"electron_mass_mₑ": 0.98, "electron_masses_by_direction_mₑ": {"along b": 0.46, "at 5° from [101]": 1.6, "at 8° from [10−1]": 3.6}, "electron_density_of_states_mass_mₑ": 1.3, "effective_density_of_conduction_states_at_300_K_per_cm3": 3.7e+19, "conduction_bottom_at": "Γ", "distance_to_the_next_conduction_band_eV": 0.22, "hole_mass_mₑ": 1.4, "hole_masses_by_direction_mₑ": {"along b": 0.93, "at 2° from [101]": 1.1, "at 5° from [10−1]": 5.4}, "hole_density_of_states_mass_mₑ": 2.1, "effective_density_of_valence_states_at_300_K_per_cm3": 7.5e+19, "valence_top_at": "Γ", "distance_to_the_next_valence_band_eV": 0.04}, "ground_state": {"method": "r²SCAN+rVV10", "program": "dft", "energy_above_hull_meV_per_atom": 98, "magnetic_order": "none"}, "notes_on_the_results": {"notes": ["The remaining notes are on the crystal's structure and ground state.", "Learned potentials relaxed some other structures of this formula and put them higher, and DFT didn't calculate them, so one may still be lower."]}, "run_times": {"this_property": ["r²SCAN+rVV10 single point with band energies, 6 runs (24 atoms, 20 k-points): from 9 s (bands at 29 k-points) to 42 s (bands at 320 k-points) on 16 vCPUs (AMD EPYC), summing to 2.7 min.", "r²SCAN+rVV10 single point with band energies (24 atoms, 20 k-points, bands at 1 k-point): 21 s on 4 vCPUs (Intel Xeon).", "BoltzTraP2, band interpolation and Boltzmann transport (24 atoms, 6 bands, 536 irreducible k-points): 16 s on 4 vCPUs (AMD EPYC).", "Together these used 46 vCPU-minutes."]}}